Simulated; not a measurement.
{"series": "Wet etching by HF with H₃O⁺, with 3 further water molecules: M(OH)₃–NHM(OH)₃", "what_changes": "the element M", "about": "These values are gathered from the members' own records, and the series may have further members that aren't given here. A pair of members is compared in the methods that have both. The methods disagree on it if two put it in opposite orders, each by more than any stated margin, and it's otherwise too close to tell if one is within that margin. Signs are counted likewise. A percentage is null where the mean size is within the margin. Agreement between methods doesn't show that they're right.", "quantities": [{"quantity": "the free-energy barrier at 25 °C, in kJ/mol, as the largest rise from the separate reactants, their complex or an intermediate", "methods_and_checks": ["Each cluster is a free molecule, whose name gives the bond that breaks after a dash, or as atoms 1 and 2 of its SMILES, and one step's rate isn't a film's etch rate. The functionals' values are def2-TZVPD single points by PySCF 2.15.1, in SMD water unless another continuum is named, on B3LYP-D4's structures, which a learned potential proposed, and with B3LYP-D4's vibrations. Any CCSD(T) is Psi4 1.11's DLPNO, with MP2's correction to the basis limit and ωB97M-V's solvation. The separate reactants are the cluster alone, and the etchant with its waters, each at 1 mol/L but for water, which is pure. Every method's barrier is along the path whose top is the lowest found by ωB97M-V, though it may start from a minimum beside that path, and every method's highest free energy is on that same path, which needn't be the lowest by the other methods. These calculations missed their check against measurements. ωB97M-V's barriers are 13 kJ/mol (17%) off on average for molecules in water, and order 49 of 53 clearly different pairs rightly, but its differences are about as far off as the measured ones are large. Against films' etch rates it's 27 kJ/mol (30%) off for Si, Ge and their compounds, and 44 (54%) too low for metals' oxides. It orders only 24 of 35 clear pairs of films rightly, and wrongly makes nitride faster than silica in dilute HF, and Ge slower than Si in H₂O₂.", "The etchant's parts start together, and the cost of bringing them together from a dilute bath is left out.", {"for": ["Sn(OH)₃–NHSn(OH)₃", "Zr(OH)₃–NHZr(OH)₃", "Hf(OH)₃–NHHf(OH)₃"], "about": "A metal starts with at most four neighbours here, fewer than it has in many solids, and so may react far more easily than its film. Its levels include its uptake of water, which is taken to be fast, so they aren't like for like with a nonmetal's. It can take up only the case's own few waters, which it shares with any second metal, so it may still have too few."}], "members": [{"member": "Si(OH)₃–NHSi(OH)₃", "note": "Associative. Its zero leaves out the coming together of HF and H₃O⁺ from a dilute bath, whose free energy is +21 kJ/mol by ωB97M-V at 1 mol/L, from three waters round each.", "ωB97M-V": 23.6, "PBE0-D3(BJ)": 24.1, "r²SCAN-D4": 20.2, "LC-ωPBE-D3(BJ)": 31.2, "ωB97M-V in C-PCM": 17.2}, {"member": "Ge(OH)₃–NHGe(OH)₃", "note": "Associative. Its zero leaves out the coming together of HF and H₃O⁺ from a dilute bath, whose free energy is +21 kJ/mol by ωB97M-V at 1 mol/L, from three waters round each.", "ωB97M-V": 33.2, "PBE0-D3(BJ)": 30.8, "r²SCAN-D4": 33.1, "LC-ωPBE-D3(BJ)": 37.0, "ωB97M-V in C-PCM": 26.4}, {"member": "Sn(OH)₃–NHSn(OH)₃", "note": "Binding first. Its zero leaves out the coming together of HF and H₃O⁺ from a dilute bath, whose free energy is +21 kJ/mol by ωB97M-V at 1 mol/L, from three waters round each.", "ωB97M-V": 80.5, "PBE0-D3(BJ)": 78.1, "r²SCAN-D4": 79.1, "LC-ωPBE-D3(BJ)": 83.8, "ωB97M-V in C-PCM": 82.3}, {"member": "Zr(OH)₃–NHZr(OH)₃", "note": "Binding first. Its zero leaves out the coming together of HF and H₃O⁺ from a dilute bath, whose free energy is +21 kJ/mol by ωB97M-V at 1 mol/L, from three waters round each. The cluster's form has NH₂(Zr)(Zr) and O(Zr) in place of the named form's NH(Zr)(Zr) and OH(Zr), since none was found that is clearly lower by ωB97M-V.", "ωB97M-V": 51.8, "PBE0-D3(BJ)": 59.6, "r²SCAN-D4": 51.1, "LC-ωPBE-D3(BJ)": 58.5, "ωB97M-V in C-PCM": 57.4}, {"member": "Hf(OH)₃–NHHf(OH)₃", "note": "Binding first. Its zero leaves out the coming together of HF and H₃O⁺ from a dilute bath, whose free energy is +21 kJ/mol by ωB97M-V at 1 mol/L, from three waters round each.", "ωB97M-V": 57.4, "PBE0-D3(BJ)": 64.3, "r²SCAN-D4": 56.3, "LC-ωPBE-D3(BJ)": 64.1, "ωB97M-V in C-PCM": 64.3}], "agreement": {"margin": 4.0, "all methods": {"on_each_member's_sign": {"agree": 5, "disagree": 0}, "on_each_pair's_order": {"agree": 10, "disagree": 0}}, "PBE0-D3(BJ) against ωB97M-V": {"on_each_member's_sign": {"agree": 5, "disagree": 0}, "on_each_pair's_order": {"agree": 10, "disagree": 0}, "mean_difference": 2.08, "mean_absolute_difference_as_percent_of_the_mean_size": 8.1, "mean_absolute_difference_in_changes_between_members_as_percent_of_their_mean_size": 21.5}, "r²SCAN-D4 against ωB97M-V": {"on_each_member's_sign": {"agree": 5, "disagree": 0}, "on_each_pair's_order": {"agree": 10, "disagree": 0}, "mean_difference": -1.34, "mean_absolute_difference_as_percent_of_the_mean_size": 2.7, "mean_absolute_difference_in_changes_between_members_as_percent_of_their_mean_size": 5.3}, "LC-ωPBE-D3(BJ) against ωB97M-V": {"on_each_member's_sign": {"agree": 5, "disagree": 0}, "on_each_pair's_order": {"agree": 10, "disagree": 0}, "mean_difference": 5.62, "mean_absolute_difference_as_percent_of_the_mean_size": 11.4, "mean_absolute_difference_in_changes_between_members_as_percent_of_their_mean_size": 8.3}, "ωB97M-V in C-PCM against ωB97M-V": {"on_each_member's_sign": {"agree": 5, "disagree": 0}, "on_each_pair's_order": {"agree": 10, "disagree": 0}, "mean_difference": 0.22, "mean_absolute_difference_as_percent_of_the_mean_size": 11.2, "mean_absolute_difference_in_changes_between_members_as_percent_of_their_mean_size": 28.6}}}, {"quantity": "the path's highest free energy above the separate reactants at 25 °C, in kJ/mol", "methods_and_checks": ["Each cluster is a free molecule, whose name gives the bond that breaks after a dash, or as atoms 1 and 2 of its SMILES, and one step's rate isn't a film's etch rate. The functionals' values are def2-TZVPD single points by PySCF 2.15.1, in SMD water unless another continuum is named, on B3LYP-D4's structures, which a learned potential proposed, and with B3LYP-D4's vibrations. Any CCSD(T) is Psi4 1.11's DLPNO, with MP2's correction to the basis limit and ωB97M-V's solvation. The separate reactants are the cluster alone, and the etchant with its waters, each at 1 mol/L but for water, which is pure. Every method's barrier is along the path whose top is the lowest found by ωB97M-V, though it may start from a minimum beside that path, and every method's highest free energy is on that same path, which needn't be the lowest by the other methods. These calculations missed their check against measurements. ωB97M-V's barriers are 13 kJ/mol (17%) off on average for molecules in water, and order 49 of 53 clearly different pairs rightly, but its differences are about as far off as the measured ones are large. Against films' etch rates it's 27 kJ/mol (30%) off for Si, Ge and their compounds, and 44 (54%) too low for metals' oxides. It orders only 24 of 35 clear pairs of films rightly, and wrongly makes nitride faster than silica in dilute HF, and Ge slower than Si in H₂O₂.", "The etchant's parts start together, and the cost of bringing them together from a dilute bath is left out.", {"for": ["Sn(OH)₃–NHSn(OH)₃", "Zr(OH)₃–NHZr(OH)₃", "Hf(OH)₃–NHHf(OH)₃"], "about": "A metal starts with at most four neighbours here, fewer than it has in many solids, and so may react far more easily than its film. Its levels include its uptake of water, which is taken to be fast, so they aren't like for like with a nonmetal's. It can take up only the case's own few waters, which it shares with any second metal, so it may still have too few."}], "members": [{"member": "Si(OH)₃–NHSi(OH)₃", "ωB97M-V": 18.6, "PBE0-D3(BJ)": 22.9, "r²SCAN-D4": 15.6, "LC-ωPBE-D3(BJ)": 24.0, "ωB97M-V in C-PCM": 12.7}, {"member": "Ge(OH)₃–NHGe(OH)₃", "ωB97M-V": 12.6, "PBE0-D3(BJ)": 12.0, "r²SCAN-D4": 4.0, "LC-ωPBE-D3(BJ)": 20.3, "ωB97M-V in C-PCM": 26.4}, {"member": "Sn(OH)₃–NHSn(OH)₃", "ωB97M-V": -87.3, "PBE0-D3(BJ)": -67.6, "r²SCAN-D4": -98.0, "LC-ωPBE-D3(BJ)": -78.0, "ωB97M-V in C-PCM": -96.1}, {"member": "Zr(OH)₃–NHZr(OH)₃", "ωB97M-V": -174.5, "PBE0-D3(BJ)": -134.8, "r²SCAN-D4": -157.6, "LC-ωPBE-D3(BJ)": -167.3, "ωB97M-V in C-PCM": -226.0}, {"member": "Hf(OH)₃–NHHf(OH)₃", "ωB97M-V": -198.5, "PBE0-D3(BJ)": -159.2, "r²SCAN-D4": -181.4, "LC-ωPBE-D3(BJ)": -195.9, "ωB97M-V in C-PCM": -231.2}], "agreement": {"margin": 4.0, "all methods": {"on_each_member's_sign": {"agree": 4, "disagree": 0, "too_close_to_tell": 1}, "on_each_pair's_order": {"agree": 9, "disagree": 1}}, "PBE0-D3(BJ) against ωB97M-V": {"on_each_member's_sign": {"agree": 5, "disagree": 0}, "on_each_pair's_order": {"agree": 10, "disagree": 0}, "mean_difference": 20.5, "mean_absolute_difference_as_percent_of_the_mean_size": 21.1, "mean_absolute_difference_in_changes_between_members_as_percent_of_their_mean_size": 18.6}, "r²SCAN-D4 against ωB97M-V": {"on_each_member's_sign": {"agree": 4, "disagree": 0, "too_close_to_tell": 1}, "on_each_pair's_order": {"agree": 10, "disagree": 0}, "mean_difference": 2.34, "mean_absolute_difference_as_percent_of_the_mean_size": 11.5, "mean_absolute_difference_in_changes_between_members_as_percent_of_their_mean_size": 13.1}, "LC-ωPBE-D3(BJ) against ωB97M-V": {"on_each_member's_sign": {"agree": 5, "disagree": 0}, "on_each_pair's_order": {"agree": 9, "disagree": 0, "too_close_to_tell": 1}, "mean_difference": 6.44, "mean_absolute_difference_as_percent_of_the_mean_size": 6.6, "mean_absolute_difference_in_changes_between_members_as_percent_of_their_mean_size": 2.5}, "ωB97M-V in C-PCM against ωB97M-V": {"on_each_member's_sign": {"agree": 5, "disagree": 0}, "on_each_pair's_order": {"agree": 9, "disagree": 1}, "mean_difference": -17.0, "mean_absolute_difference_as_percent_of_the_mean_size": 22.9, "mean_absolute_difference_in_changes_between_members_as_percent_of_their_mean_size": 25.3}}}]}